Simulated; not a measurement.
{"film": "amorphous Sn–Zn oxide (Sn:Zn = 1:1)", "defect": "one H in an oxygen vacancy", "series": "Single H atoms in oxygen vacancies in amorphous Sn–Zn oxide (Sn:Zn = 1:1), from site to site", "method": "Plane-wave PAW DFT in our DFT code, at the one k-point (¼, ¼, ¼) and at the film's own fixed lattice. r²SCAN found the structures, with the middle of a smooth cutoff at 330 eV in the searches and then at 540 eV. HSE06, DD-PBE0 and HISS are single points at those structures, at 510 eV. DD-PBE0 has 1/ε∞ = 0.263 of exact exchange, by the film's calculated ε∞, and HISS is a double range-separated hybrid. An even number of electrons was relaxed without spin, and then tested for a lower magnetic state in r²SCAN, but in the hybrids only at saddles with a narrow gap. \"HSE06, relaxed\" is no single point, but has each structure converged again in HSE06. At each charge DFT relaxed starting structures about the site, and for a full shell that stayed there a learned potential proposed more. The lowest form at the site was taken, which needn't be the lowest in the cell. Where hops were searched, it then settled, step by step, into any lower minimum that it reaches with its electrons kept, either over less than 0.2 eV or, if that minimum is no hop away, by a way no higher than its lowest hop. Values are for the settled form unless they say otherwise. Only forms with the H on metal were searched, and a hydroxyl beside trapped electrons may lie lower, as one did by 1.1 eV in r²SCAN in a cell of amorphous SnO₂. Further electrons count as the defect's if a metal within 4.2 Å of the H has a good share of them, so their trap may be a new bond beside it. Some starts at −1 moved metals, an O or the H by 1 to 3 Å to make room for one, and how fast such a form arises is unknown. The learned potential followed up only the first round of those starts, and only where that gave a new or lower form. A hop moves an O or H by over 1.5 Å to another site, or changes what an H is bonded to. It keeps any trapped electrons at every minimum and saddle on its way, and in r²SCAN has a barrier back of at least 0.15 eV. Its barrier is r²SCAN's highest saddle over the start, with no zero-point energy or correction for images. Where it has several, those within 0.1 eV of that one were tested too, and some lower ones, as where its prefactor is large. Its rate adds the waiting time over any of them that lengthens the wait by a quarter or more in some method. An untested one may still be the slowest. A rate is along that one way, and counts no time in any minimum but the start. A hop's end may fall further. A single hop may be undone, so these aren't the activation energies of diffusion. Climbing-image nudged elastic bands (NEBs) ran towards the likeliest neighbouring minima. A saddle was sought at each hump, and any that converged was relaxed down both sides, until saddles, or NEBs with no hump, joined the two ends, or a few rounds had run. The lowest hops found are given, with each sort of end in turn. Rates are from harmonic transition-state theory with quantum modes and no thermal expansion, times Skodje and Truhlar's tunnelling factor for a parabolic barrier. A prefactor is one saddle's rate divided by exp(−barrier/kT), so it includes the zero-point energy, which the barrier leaves out. Every method's rate has r²SCAN's prefactor, in which any other mode within 15 cm⁻¹ of zero counts as 15. The modes are the whole cell's, at the lower cutoff. Structures and charges are r²SCAN's. A metal counts as bonded to O and to H within 2.6 and 2.35 Å for Sn and 2.5 and 2.25 Å for Zn. A bond to O is broken or made if it passes that by 0.15 Å on both sides. Coordinates are in Å from the O, the vacant site, the H or the middle of two H.", "film's_making": "The film is modelled by 6 cubic and periodic cells of 155 atoms, with no surface and no hydrogen of their own. They're fully oxidised (Sn at +4, Zn at +2), so no cation dopes them, and they have no carriers. A learned potential cooled each from a melt, at 30 K/ps from 1,900 to 700 K, at no pressure. Its cations began mixed at random, and cells so small can't show whether they would separate. r²SCAN relaxed the cells to zero pressure, though a cube keeps a shear stress, mostly of 1 to 2 GPa, and aged them: it put a vacancy (neutral, and +2) or a proton at each O, or a hydride beside each metal atom, relaxed, undid that and relaxed again, and kept forms that were over 0.04 eV lower with no O–O or metal–metal bond. A wider search can still find lower ones. A sputtered or ALD film isn't made so, and its structure may differ.", "known_errors": "A random sample of defects was repeated, across some tens of amorphous oxides of In or Sn with various other cations. At the same structures, 55 r²SCAN barriers differed in VASP by 0.04 eV (root mean square; 5% of their mean). Against the RPA at the same structures, 227 barriers differed by 14% of their mean in r²SCAN, 8% in HSE06, 7% in DD-PBE0 and 18% in HISS (root mean squares). On average r²SCAN's were 7% lower, and HISS's 7% higher. The following tests are of the same methods in amorphous In–Ga–Zn oxides, and not in this film. At 34 sites r²SCAN's search was repeated with twice the effort and another seed. Of their 50 lowest barriers, 37 stayed within 0.05 eV. The rest moved by a median of 24%, and three several-fold, mostly as the defect began in another form. At the full cutoff and with opposite finite differences, 12 hops' r²SCAN prefactors moved by 0.08 of a decade (root mean square; 20%), but the harmonic approximation itself wasn't tested. Converged again in cells eight times as large, in r²SCAN at the lower cutoff, 61 barriers moved by 0.10 eV (root mean square; 12% of their mean), and most where the defect rearranges the film widely. Nine more had saddles whose filled level lay over r²SCAN's conduction edge or within 0.3 eV of it, and at least four of those ionised. Even with their electrons kept at the defect, the nine fell by 25% on average (17% in HSE06 at those structures), and two by over 75%.", "lab_check": "Nothing that this method gives for defects in this film has been checked against measurements. Against six measured amorphous oxides with Sn or Mg, HSE06's gaps were on average 31% too narrow, and HISS's and DD-PBE0's 12 and 15% off (root mean squares). What follows is of the same method in oxides of In, Ga and Zn alone. We found no measured barrier or rate that is known to be this defect's, so these values are unchecked. Models of films' anneals and transistors' drift that were built on like calculations have missed their tests against measurements.", "cell": {"atoms": "Sn31 Zn31 O93", "side_Å": 12.39, "film's_density_g/cm³": 6.2}, "site": "cell 6, site 138 (Sn2Zn2), an O that was chosen at random, apart from its cell's others", "charges": [{"charge": "+1", "start": {"vacant_O_site_in_the_perfect_film": {"its_metals_(and_how_many_O_each_has)": "Zn at 1.94 Å (4 O), Sn at 2.16 Å (6 O), Sn at 2.21 Å (6 O), Zn at 2.24 Å (5 O)", "Bader_charge_e": -1.29, "electron's_potential_energy_over_the_mean_at_O_eV": 0.07}, "hydrogen_is": "H on metal", "hydrogen": [{"nearest_O_Å": 2.612, "its_metals": "Zn at 1.62 Å (3 O), Zn at 1.86 Å (4 O)", "Bader_charge_e": -0.45}]}, "search": "53 relaxations at neighbouring places, 19 NEBs and 24 saddles", "ionising": "It can give electrons to the conduction band, as it becomes a hydroxyl. In r²SCAN the lowest such way found has its top 1.30 eV over the start. That is only an upper bound, and has no rate, since the band lies well over its true edge at this k-point. That way is lower than any hop that was found at this charge, so in r²SCAN it would probably ionise first.", "hops": [{"hop": "from H on metal to a hydroxyl", "saddles_on_the_way": 2, "H_moves_Å": [2.94], "film's_change": {"furthest_move": "Zn by 0.81 Å", "move_over_0.5_Å": "1 Zn, 2 O and 1 Sn", "bonds_broken": "1 Sn–O and 2 Zn–O", "bonds_made": "2 Sn–O and 2 Zn–O"}, "saddle": {"its_unstable_mode_moves_most": "H", "hydrogen": [{"nearest_O_Å": 1.371, "next_O_Å": 2.49, "between_those_O_Å": 2.86, "nearest_O's_metals": "Zn at 2.03 Å (5 O), Sn at 2.04 Å (5 O), Sn at 2.17 Å (6 O)", "its_metals": "Sn at 1.98 Å (5 O)", "Bader_charge_e": 0.09}], "atoms_within_3.5_Å_of_the_moving_H_xyz": "H 0.00 0.00 0.00; O -0.23 -1.34 -0.15; Sn -0.40 1.75 0.83; O -1.40 0.04 2.05; O -0.30 -0.02 -2.55; Sn 1.70 -1.97 0.04; Zn -1.49 -1.84 1.36; Zn 1.78 2.14 -1.12; Sn -0.74 -1.96 -2.17; O 0.15 2.96 -0.78; O 1.81 -1.52 1.97; O -2.43 1.82 0.50; O 0.89 1.61 2.56; O 1.30 -2.52 -2.03", "imaginary_wavenumber_cm⁻¹": 1302}, "end": {"hydrogen_is": "a hydroxyl", "hydrogen": [{"nearest_O_Å": 0.979, "next_O_Å": 2.35, "between_those_O_Å": 2.77, "nearest_O's_metals": "Zn at 2.05 Å (5 O), Sn at 2.14 Å (5 O), Sn at 2.20 Å (6 O)", "Bader_charge_e": 0.58}], "trapped_electrons": {"of_the_highest_filled_level": "Zn with 3 O has 13% (and gains 0.33 e), Sn with 5 O has 10% (and gains 0.53 e)", "closest_of_those_metals": "Zn–Sn at 2.81 Å, against 2.93 in the perfect film"}}, "end_over_the_start_eV": {"r²SCAN": 0.89, "HSE06": 0.9, "DD-PBE0": 0.95, "HISS": 1.19, "HSE06, relaxed": 0.87}, "barrier_eV": {"r²SCAN": 1.49, "HSE06": 1.5, "DD-PBE0": 1.53, "HISS": 1.66, "HSE06, relaxed": 1.5}, "barrier's_range_across_methods": {"eV": 0.17, "percent_of_their_mean": 11}, "zero-point_change_eV": -0.04, "rates": {"100 °C": {"prefactor_THz": 95.0, "log10_of_the_rate_per_second": {"r²SCAN": -6.2, "HSE06": -6.3, "DD-PBE0": -6.7, "HISS": -8.5, "HSE06, relaxed": -6.3}, "range_in_decades": 2.3, "H's_rate_over_D's": 4.1}, "250 °C": {"prefactor_THz": 33.0, "log10_of_the_rate_per_second": {"r²SCAN": -0.9, "HSE06": -1.0, "DD-PBE0": -1.2, "HISS": -2.5, "HSE06, relaxed": -1.0}, "range_in_decades": 1.7, "H's_rate_over_D's": 2.2}, "400 °C": {"prefactor_THz": 22.0, "log10_of_the_rate_per_second": {"r²SCAN": 2.2, "HSE06": 2.1, "DD-PBE0": 1.9, "HISS": 0.9, "HSE06, relaxed": 2.1}, "range_in_decades": 1.3, "H's_rate_over_D's": 1.8}}, "notes": ["At the end, in r²SCAN, the highest filled level lies over the conduction edge or within 0.3 eV of it, so in a larger cell the band may take its electrons."]}, {"hop": "from H on metal to a hydroxyl", "saddles_on_the_way": 1, "H_moves_Å": [1.76], "film's_change": {"furthest_move": "Zn by 0.42 Å"}, "saddle": {"its_unstable_mode_moves_most": "H", "hydrogen": [{"nearest_O_Å": 1.283, "next_O_Å": 2.63, "between_those_O_Å": 2.79, "nearest_O's_metals": "Sn at 2.03 Å (5 O), Sn at 2.16 Å (6 O), Zn at 2.49 Å (5 O)", "Bader_charge_e": 0.1}], "atoms_within_3.5_Å_of_the_moving_H_xyz": "H 0.00 0.00 0.00; O 0.40 -1.15 -0.41; Zn -0.53 0.54 1.85; Zn -0.78 1.78 -0.59; Sn -1.44 -1.95 -0.10; Zn 1.77 0.33 -1.86; O -1.26 -1.42 1.81; O 0.08 1.23 -2.39; O 2.26 1.51 -0.31; O 1.39 0.62 2.51; Sn 2.09 -2.39 0.11; O 3.02 -0.90 -0.89; Sn 3.05 0.55 1.28", "imaginary_wavenumber_cm⁻¹": 1375}, "end": {"hydrogen_is": "a hydroxyl", "hydrogen": [{"nearest_O_Å": 0.994, "next_O_Å": 2.64, "between_those_O_Å": 2.82, "nearest_O's_metals": "Sn at 2.07 Å (5 O), Sn at 2.16 Å (6 O)", "Bader_charge_e": 0.52}], "trapped_electrons": {"of_the_highest_filled_level": "Zn with 3 O has 19% (and gains 0.53 e), Zn with 3 O has 15% (and gains 0.41 e)", "closest_of_those_metals": "Zn–Zn at 2.71 Å, against 3.56 in the perfect film"}}, "end_over_the_start_eV": {"r²SCAN": 1.21, "HSE06": 1.16, "DD-PBE0": 1.2, "HISS": 1.46, "HSE06, relaxed": 1.15}, "barrier_eV": {"r²SCAN": 1.5, "HSE06": 1.53, "DD-PBE0": 1.57, "HISS": 1.84, "HSE06, relaxed": 1.53}, "barrier's_range_across_methods": {"eV": 0.34, "percent_of_their_mean": 22}, "zero-point_change_eV": -0.09, "rates": {"100 °C": {"prefactor_THz": 2200.0, "log10_of_the_rate_per_second": {"r²SCAN": -4.9, "HSE06": -5.3, "DD-PBE0": -5.8, "HISS": -9.5, "HSE06, relaxed": -5.3}, "range_in_decades": 4.6, "H's_rate_over_D's": 3.5}, "250 °C": {"prefactor_THz": 730.0, "log10_of_the_rate_per_second": {"r²SCAN": 0.4, "HSE06": 0.1, "DD-PBE0": -0.2, "HISS": -2.9, "HSE06, relaxed": 0.2}, "range_in_decades": 3.3, "H's_rate_over_D's": 2.2}, "400 °C": {"prefactor_THz": 460.0, "log10_of_the_rate_per_second": {"r²SCAN": 3.5, "HSE06": 3.2, "DD-PBE0": 2.9, "HISS": 0.9, "HSE06, relaxed": 3.2}, "range_in_decades": 2.6, "H's_rate_over_D's": 1.8}}}, {"hop": "from H on metal to a hydroxyl", "saddles_on_the_way": 2, "H_moves_Å": [4.19], "film's_change": {"furthest_move": "O by 1.14 Å", "move_over_0.5_Å": "3 O and 2 Sn", "bonds_broken": "2 Sn–O and 1 Zn–O", "bonds_made": "2 Sn–O and 1 Zn–O"}, "saddle": {"its_unstable_mode_moves_most": "H", "hydrogen": [{"nearest_O_Å": 1.449, "next_O_Å": 2.81, "between_those_O_Å": 3.3, "nearest_O's_metals": "Sn at 1.98 Å (5 O), Zn at 1.99 Å (5 O)", "its_metals": "Zn at 1.64 Å (3 O), Sn at 2.26 Å (5 O)", "Bader_charge_e": -0.03}], "atoms_within_3.5_Å_of_the_moving_H_xyz": "H 0.00 0.00 0.00; O -1.10 0.91 -0.24; Zn 1.63 -0.07 0.08; Sn -1.64 0.24 1.54; O 2.06 1.84 -0.53; O 2.10 -0.45 -1.85; Zn 0.26 -0.95 -2.70; O -1.36 -1.75 -2.05; O -0.26 0.00 3.06; Zn -2.27 2.34 -0.97; O 0.24 0.90 -3.33", "imaginary_wavenumber_cm⁻¹": 1170}, "end": {"hydrogen_is": "a hydroxyl", "hydrogen": [{"nearest_O_Å": 0.989, "next_O_Å": 1.65, "between_those_O_Å": 2.6, "nearest_O's_metals": "Zn at 1.93 Å (5 O), Zn at 2.03 Å (3 O)", "Bader_charge_e": 0.6}], "trapped_electrons": {"of_the_highest_filled_level": "Sn with 4 O has 16% (and gains 0.80 e), Zn with 3 O has 13% (and gains 0.32 e)", "closest_of_those_metals": "Sn–Zn at 2.61 Å, against 2.93 in the perfect film"}}, "end_over_the_start_eV": {"r²SCAN": -0.37, "HSE06": -0.52, "DD-PBE0": -0.53, "HISS": -0.57, "HSE06, relaxed": -0.53}, "barrier_eV": {"r²SCAN": 1.66, "HSE06": 1.76, "DD-PBE0": 1.79, "HISS": 1.98, "HSE06, relaxed": 1.74}, "barrier's_range_across_methods": {"eV": 0.31, "percent_of_their_mean": 17}, "zero-point_change_eV": -0.04, "rates": {"100 °C": {"prefactor_THz": 89.0, "log10_of_the_rate_per_second": {"r²SCAN": -8.5, "HSE06": -9.8, "DD-PBE0": -10.2, "HISS": -12.7, "HSE06, relaxed": -9.6}, "range_in_decades": 4.2, "H's_rate_over_D's": 3.1}, "250 °C": {"prefactor_THz": 40.0, "log10_of_the_rate_per_second": {"r²SCAN": -2.4, "HSE06": -3.3, "DD-PBE0": -3.6, "HISS": -5.4, "HSE06, relaxed": -3.2}, "range_in_decades": 3.0, "H's_rate_over_D's": 2.0}, "400 °C": {"prefactor_THz": 30.0, "log10_of_the_rate_per_second": {"r²SCAN": 1.0, "HSE06": 0.3, "DD-PBE0": 0.1, "HISS": -1.3, "HSE06, relaxed": 0.4}, "range_in_decades": 2.3, "H's_rate_over_D's": 1.7}}}]}], "note_on_the_runs": "A run of rough relaxations has up to four, with the time of all and the steps of the longest.", "run_times": ["rough r²SCAN relaxations of a search, in our DFT code, 18 runs (155 atoms): 394 to 2,029 s each on 4 vCPUs (AMD EPYC, Intel Xeon).", "rough r²SCAN bands, with their saddles and descents, in our DFT code, 19 runs (155 atoms): 166 to 5,582 s each on 4 vCPUs (AMD EPYC, Intel Xeon).", "r²SCAN saddle search and single point, in our DFT code, 4 runs (155 atoms): 261 to 418 s each on 8 vCPUs (AMD EPYC, Intel Xeon).", "single points in HSE06, DD-PBE0, HISS, with the search for lower states, in our DFT code, 6 runs (155 atoms): 37 to 112 s each on one H100.", "HSE06 saddle search and single point, in our DFT code, 3 runs (155 atoms): 27 to 41 s each on one H100.", "r²SCAN relaxation and single point, in our DFT code, 3 runs (155 atoms): 349 to 978 s each on 8 vCPUs (Intel Xeon).", "HSE06 relaxation and single point, in our DFT code, 3 runs (155 atoms): 22 to 34 s each on one H100.", "the whole cell's rough r²SCAN force constants, by finite differences, in our DFT code, 4 runs (155 atoms): 165 to 203 s each on one H100."]}